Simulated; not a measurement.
{"material": "Pm-3m VIr₃(110) on F-43m CdSe(110)", "family": "metals on semiconductors and insulators", "design": {"substrate": "CdSe F-43m", "film": "VIr3", "fit": 1}, "method": "One abrupt interface between two stoichiometric slabs in vacuum, at 0 K, with the film strained to the substrate. Indices are on the axes of each space group's standard setting. Each crystal was relaxed beforehand in r²SCAN+rVV10 in VASP. The learned potential PET-MAD ranked its faces and endings, and with D3 chose the arrangement, and but for magnetic metals and some other magnets set the film's thinning and inner displacements and each slab's far face, which DFT holds as they are. r²SCAN+rVV10 in our DFT code (PAW, 480 eV, dipole correction) relaxed up to 6 Å on each side of the interface, and the same atoms of each slab alone, for up to three pairs of endings. The values are those of the pair with the highest work of separation less the cost of its two cuts, which is the potential's less what the bare slabs gain in DFT. Band edges are those of the unstrained bulk crystals in HSE06, plus any spin–orbit shift from r²SCAN in VASP, lined up by the atoms' potentials in each slab's middle, and followed to the interface along any field there.", "check_against_measurements": {"summary": "The barriers were compared with published measurements on 249 pairs, whatever face was measured and with a pair's two barriers related by its measured gap, and were 0.45 eV off for electrons and 0.53 for holes (root mean square), with the largest misses on wide gaps. Their differences between two substrates under one metal beat predicting none, though for electrons only narrowly without the gaps of over 5 eV, but those between two metals on one substrate didn't: they were 0.44 eV off against 0.38, though 70% of those measured at 0.2 eV or more had the right sign. The works were compared with those of 62 pairs, mostly from liquid drops on ceramics or glass and then raised by 28% (the median by which the solid metals' calculated surface energies exceed their liquids' measured surface tensions), and were 0.76 J/m² too high on average, most of all on nitrides, SiC and diamond, and their differences were worse than predicting none (1.04 against 0.54 J/m²). The dipole is unchecked. Where two metals' barriers were calculated to differ by 0.65 eV or more, the measured difference was typically a third of that, so a ranking of metals is the calculation's, and may not hold in real contacts. The 25 electron barriers that were calculated at 0.6 eV or less, with 1.5 eV or more for holes, were 0.5 eV too low on average. About a fifth of the library was added after this comparison: most of its magnets, ordered alloys and semimetals, every crystal of over 24 atoms, and those with Pr, Nd or a noble gas. Eleven electron barriers with those metals, seven of them Cr's, were then 0.77 eV off, or 0.43 without Cr on BN, which was 2.2 eV too low. Three more were stopped unfinished.", "properties": {"electron barrier": {"bar": "missed, with an error in a change of substrate of 0.63 eV, against a bar of 0.40 and 1.31 for predicting no change", "least_change_taken_as_resolved": "0.65 eV"}, "hole barrier": {"bar": "missed, with an error in a change of substrate of 0.80 eV, against a bar of 0.40 and 1.71 for predicting no change", "least_change_taken_as_resolved": "0.8 eV"}}, "failed": {"a barrier's change between two metals on one substrate": "an error of 0.44 eV, against a bar of 0.40 and 0.38 for predicting no change", "work of separation": "an error in a change of 1.04 J/m², against a bar of 0.45 and 0.54 for predicting no change"}}, "known_limit": "Against measurements of liquid metals on crystals with a gap, this method's works of separation did worse than predicting no change. They are those of ideal, clean faces, and can be many times the measured ones, above all on diamond, SiC and nitrides. Our DFT code often warns that a k-mesh, which is shifted off Γ, lacks the crystal's symmetry. For 107 bulk crystals with that warning, the HSE06 gaps were within 0.1 eV of VASP's. Its effect on the slabs is untested.", "warnings": ["Nothing tests how far the two crystals would react in time, or whether this interface could be grown. Other faces, endings or oxygen contents can give very different values."], "caution": "Some of these results are doubtful; see the notes after them.", "substrate": {"formula": "CdSe", "space_group": "F-43m", "lattice_lengths_A": [6.111, 6.111, 6.111], "face": "(110)", "cells_in_the_ending": 1, "outer_planes_before_relaxing": "CdSe, CdSe at 2.2 Å", "on_the_relaxed_bare_face": "each element's outermost atom lies at a depth of 0.0 Å for Se and 0.7 Å for Cd", "hse06_gap_eV": 1.39, "r2scan_rvv10_gap_without_spin_orbit_coupling_eV": 1.01, "spin_orbit_coupling_included": true, "bare_ionisation_energy_eV": 6.18, "bare_electron_affinity_eV": 4.79}, "film": {"formula": "VIr3", "space_group": "Pm-3m", "lattice_lengths_A": [3.8, 3.8, 3.8], "face": "(110)", "cells_in_the_ending": 1, "outer_planes_before_relaxing": "Ir₂, VIr at 1.3 Å, Ir₂ at 2.7 Å", "on_the_relaxed_bare_face": "each element's outermost atom lies at a depth of 0.0 Å for Ir and 1.2 Å for V", "note": "The lattice lengths are the unstrained crystal's, and the bare levels the strained film's.", "bare_work_function_eV": 4.76}, "fit": "4 cells of VIr₃(110) on 3 of CdSe(110), with [001] along [1-1-2], in 79.2 Å² and 146 atoms; the film is strained by −1.5% and −1.5% in the plane and +0.9% along its normal", "values": {"electron_barrier_eV": -0.21, "hole_barrier_eV": 1.6, "work_of_separation_J_per_m2": 2.08, "shortest_distance_across_A": 2.45, "interface_dipole_eV": 0.18}, "standard_errors": {"electron_barrier_eV": 0.21, "hole_barrier_eV": 0.21, "interface_dipole_eV": 0.21}, "definitions": {"electron_barrier_eV": "The substrate's conduction edge less the Fermi level.", "hole_barrier_eV": "The Fermi level less the substrate's valence edge.", "work_of_separation_J_per_m2": "The energy to part the interface into two relaxed slabs, with the film still strained.", "shortest_distance_across_A": "The shortest distance between an atom of the substrate and one of the film.", "interface_dipole_eV": "How far joining raises the film's levels against the substrate's, from where a common vacuum level puts them.", "standard_errors": "Rough allowances for tied endings, a field in a slab, charge in r²SCAN's bands or a semimetal's gap on the k-mesh. They aren't statistical, and leave out the method's own error."}, "search": ["the learned potential PET-MAD, with D3's dispersion, relaxed 32 placings of 2 pairs of endings, and has a work of separation of 2.00 J/m² for this one", "CdSe ends, before relaxing and in one cell of its face, in CdSe, CdSe at 2.2 Å", "VIr₃ ends, before relaxing and in one cell of its face, in Ir₂, VIr at 1.3 Å, Ir₂ at 2.7 Å"], "other_endings": ["in the same DFT with VIr₃ ending in VIr, Ir₂ at 1.3 Å, VIr at 2.7 Å, which ranks 0.40 J/m² behind: electron barrier −0.17 eV, hole barrier 1.56 eV, dipole −0.26 eV and work of separation 1.68 J/m², with a bare work function of 4.35 eV for VIr₃ and V–Se nearest across (its joined cell's furthest atom, of Cd, moved 1.32 Å; less sure, for charge in r²SCAN's own bands, a negative barrier and a rearranged joined cell)"], "bonding": "shortest distance across 2.45 Å (Ir–Se, the film's atom first); contacts within 1.17 times their covalent radii and 0.7 Å of both atoms' shortest: Ir–Se 10.1 per nm² at 2.45–2.78 Å, Ir–Cd 12.6 per nm² at 2.67–2.90 Å, V–Se 1.3 per nm² at 2.68 Å, V–Cd 2.5 per nm² at 2.87–2.88 Å", "structure": {"cell_A": [[4.321, 6.111, 0.0], [-8.642, 6.111, 0.0], [0.0, 0.0, 50.4]], "symbols": "Cd Se Cd Se Cd Se Cd Se Cd Se Cd Se Cd Se Cd Se Cd Se Cd Se Cd Se Cd Se Cd Se Cd Se Cd Se Cd Se Cd Se Cd Se Cd Se Cd Se Cd Se Cd Se Cd Se Cd Se Cd Se Cd Se Cd Se Cd Se Cd Se Cd Se Cd Se Cd Se Cd Se V Ir Ir Ir V Ir Ir Ir V Ir Ir Ir V Ir Ir Ir V Ir Ir Ir V Ir Ir Ir V Ir Ir Ir V Ir Ir Ir V Ir Ir Ir V Ir Ir Ir V Ir Ir Ir V Ir Ir Ir V Ir Ir Ir V Ir Ir Ir V Ir Ir Ir V Ir Ir Ir V Ir Ir Ir V Ir Ir Ir V Ir Ir Ir V Ir Ir Ir", "substrate_atoms": 66, "positions_from_the_learned_potential_A": [[-4.32, 6.59, 8.05], [-2.15, 7.8, 7.32], [-2.16, 9.18, 9.54], [-4.32, 10.71, 9.71], [-4.32, 6.15, 11.87], [-2.16, 7.68, 11.78], [-2.16, 9.17, 13.98], [-4.32, 10.69, 13.98], [-4.32, 6.11, 16.14], [-2.16, 7.64, 16.14], [-2.16, 9.17, 18.3], [-4.32, 10.69, 18.3], [-4.32, 6.11, 20.46], [-2.16, 7.64, 20.46], [-2.16, 9.17, 22.62], [-4.32, 10.69, 22.62], [-4.34, 5.98, 24.85], [-2.21, 7.55, 24.75], [-2.16, 8.85, 27.02], [-4.14, 10.59, 26.56], [-5.43, 5.23, 29.38], [-2.02, 7.44, 29.3], [0.0, 0.48, 8.05], [-6.48, 7.8, 7.32], [2.17, 3.07, 9.54], [0.0, 4.6, 9.71], [0.01, 0.04, 11.87], [-6.48, 7.68, 11.78], [2.16, 3.06, 13.98], [-0.0, 4.58, 13.98], [0.0, 0.0, 16.14], [-6.48, 7.64, 16.14], [2.16, 3.06, 18.3], [-0.0, 4.58, 18.3], [-0.0, 0.0, 20.46], [-6.48, 7.64, 20.46], [2.16, 3.06, 22.62], [-0.0, 4.58, 22.62], [-0.02, 0.16, 24.62], [-6.43, 7.61, 24.74], [2.23, 3.23, 26.68], [0.1, 4.76, 26.92], [-4.26, 11.81, 28.78], [-6.79, 7.99, 28.95], [0.0, 6.59, 8.05], [-2.15, 1.69, 7.32], [-2.16, 3.07, 9.54], [-4.32, 4.6, 9.71], [0.01, 6.15, 11.87], [-2.16, 1.57, 11.78], [-2.16, 3.06, 13.98], [-4.32, 4.58, 13.98], [0.0, 6.11, 16.14], [2.16, 7.64, 16.14], [-2.16, 3.06, 18.3], [-4.32, 4.58, 18.3], [0.0, 6.11, 20.46], [-2.16, 1.53, 20.46], [-2.16, 3.06, 22.62], [-4.32, 4.58, 22.62], [0.04, 6.2, 24.7], [-2.15, 1.66, 24.91], [-2.08, 3.29, 27.02], [-4.42, 4.49, 27.06], [0.75, 5.45, 29.35], [-1.59, 2.37, 29.68], [0.85, 5.36, 42.97], [-1.31, 6.89, 43.08], [3.0, 6.13, 41.9], [0.84, 7.65, 41.89], [-1.31, 6.89, 40.47], [0.85, 5.36, 40.49], [0.85, 7.65, 39.12], [3.0, 6.13, 39.12], [0.85, 5.36, 37.77], [-1.31, 6.89, 37.77], [3.01, 6.13, 36.42], [0.85, 7.65, 36.42], [-1.32, 6.89, 35.03], [0.85, 5.36, 35.07], [0.85, 7.67, 33.75], [3.01, 6.11, 33.73], [0.86, 5.36, 32.26], [-1.27, 6.85, 32.44], [2.99, 6.17, 31.01], [0.86, 7.67, 31.09], [-3.48, 8.42, 42.97], [-5.63, 9.94, 43.08], [-1.32, 9.18, 41.9], [-3.48, 10.71, 41.89], [-5.63, 9.94, 40.47], [-3.48, 8.42, 40.49], [-3.48, 10.71, 39.12], [-1.32, 9.18, 39.12], [-3.47, 8.42, 37.77], [-5.63, 9.94, 37.77], [-1.31, 9.18, 36.42], [-3.47, 10.71, 36.42], [-5.64, 9.94, 34.99], [-3.48, 8.42, 35.08], [-3.49, 10.72, 33.75], [-1.32, 9.17, 33.73], [-3.48, 8.43, 32.29], [-5.63, 9.96, 32.32], [-1.37, 9.09, 31.04], [-3.39, 10.69, 31.08], [-1.32, 2.3, 42.97], [-3.47, 3.83, 43.08], [0.84, 3.07, 41.9], [-1.32, 4.6, 41.89], [-3.47, 3.83, 40.47], [-1.31, 2.31, 40.49], [-1.31, 4.6, 39.12], [0.84, 3.07, 39.12], [-1.31, 2.31, 37.77], [-3.47, 3.83, 37.77], [0.85, 3.07, 36.42], [-1.31, 4.6, 36.42], [-3.48, 3.84, 35.01], [-1.3, 2.3, 35.07], [-1.34, 4.59, 33.76], [0.85, 3.08, 33.7], [-1.33, 2.3, 32.37], [-3.53, 3.87, 32.38], [0.87, 3.03, 30.98], [-1.3, 4.51, 31.1], [-5.64, 5.36, 42.97], [-7.79, 6.89, 43.08], [-3.48, 6.13, 41.9], [-5.64, 7.65, 41.89], [-7.8, 6.89, 40.47], [-5.64, 5.36, 40.49], [-5.64, 7.65, 39.12], [-3.48, 6.13, 39.12], [-5.63, 5.36, 37.77], [-7.8, 6.89, 37.77], [-3.47, 6.13, 36.42], [-5.63, 7.65, 36.42], [-7.79, 6.9, 35.0], [-5.64, 5.36, 35.08], [-5.64, 7.66, 33.72], [-3.47, 6.13, 33.74], [-5.61, 5.35, 32.29], [-7.8, 6.89, 32.39], [-3.39, 6.19, 31.04], [-5.59, 7.6, 31.07]], "relaxed_positions_A": [[-4.32, 6.59, 8.05], [-2.15, 7.8, 7.32], [-2.16, 9.18, 9.54], [-4.32, 10.71, 9.71], [-4.32, 6.15, 11.87], [-2.16, 7.68, 11.78], [-2.16, 9.17, 13.98], [-4.32, 10.69, 13.98], [-4.32, 6.11, 16.14], [-2.16, 7.64, 16.14], [-2.16, 9.17, 18.3], [-4.32, 10.69, 18.3], [-4.32, 6.11, 20.46], [-2.16, 7.64, 20.46], [-2.16, 9.17, 22.62], [-4.32, 10.69, 22.62], [-4.34, 5.97, 24.88], [-2.2, 7.54, 24.72], [-2.15, 8.8, 27.04], [-4.12, 10.56, 26.51], [-5.46, 5.26, 29.42], [-2.0, 7.42, 29.32], [0.0, 0.48, 8.05], [-6.48, 7.8, 7.32], [2.17, 3.07, 9.54], [0.0, 4.6, 9.71], [0.01, 0.04, 11.87], [-6.48, 7.68, 11.78], [2.16, 3.06, 13.98], [0.0, 4.58, 13.98], [0.0, 0.0, 16.14], [-6.48, 7.64, 16.14], [2.16, 3.06, 18.3], [0.0, 4.58, 18.3], [0.0, 0.0, 20.46], [-6.48, 7.64, 20.46], [2.16, 3.06, 22.62], [0.0, 4.58, 22.62], [-0.03, 0.16, 24.63], [-6.43, 7.6, 24.71], [2.23, 3.23, 26.66], [0.11, 4.78, 26.9], [-4.29, 11.76, 28.77], [-6.75, 8.03, 28.94], [0.0, 6.59, 8.05], [-2.15, 1.69, 7.32], [-2.16, 3.07, 9.54], [-4.32, 4.6, 9.71], [0.01, 6.15, 11.87], [-2.16, 1.57, 11.78], [-2.16, 3.06, 13.98], [-4.32, 4.58, 13.98], [0.0, 6.11, 16.14], [2.16, 7.64, 16.14], [-2.16, 3.06, 18.3], [-4.32, 4.58, 18.3], [0.0, 6.11, 20.46], [-2.16, 1.53, 20.46], [-2.16, 3.06, 22.62], [-4.32, 4.58, 22.62], [0.06, 6.23, 24.69], [-2.14, 1.69, 24.92], [-2.07, 3.32, 27.09], [-4.44, 4.47, 27.06], [0.82, 5.4, 29.38], [-1.57, 2.41, 29.72], [0.84, 5.36, 42.99], [-1.32, 6.89, 43.1], [2.99, 6.12, 41.91], [0.84, 7.65, 41.91], [-1.32, 6.89, 40.49], [0.84, 5.36, 40.5], [0.84, 7.65, 39.14], [3.0, 6.12, 39.14], [0.84, 5.36, 37.79], [-1.32, 6.89, 37.79], [3.0, 6.12, 36.43], [0.84, 7.65, 36.43], [-1.33, 6.9, 35.03], [0.84, 5.36, 35.1], [0.85, 7.67, 33.75], [3.0, 6.12, 33.75], [0.86, 5.35, 32.25], [-1.26, 6.84, 32.47], [3.0, 6.16, 31.02], [0.85, 7.66, 31.09], [-3.48, 8.41, 42.99], [-5.64, 9.94, 43.1], [-1.33, 9.18, 41.91], [-3.48, 10.71, 41.91], [-5.64, 9.94, 40.49], [-3.48, 8.41, 40.5], [-3.48, 10.71, 39.14], [-1.32, 9.18, 39.14], [-3.48, 8.42, 37.79], [-5.64, 9.94, 37.79], [-1.32, 9.18, 36.43], [-3.48, 10.71, 36.43], [-5.64, 9.94, 35.0], [-3.49, 8.41, 35.12], [-3.5, 10.7, 33.78], [-1.32, 9.18, 33.75], [-3.5, 8.41, 32.28], [-5.65, 9.97, 32.36], [-1.38, 9.07, 31.04], [-3.39, 10.68, 31.1], [-1.32, 2.3, 42.99], [-3.48, 3.83, 43.1], [0.83, 3.07, 41.91], [-1.32, 4.59, 41.91], [-3.48, 3.83, 40.49], [-1.32, 2.3, 40.5], [-1.32, 4.59, 39.14], [0.84, 3.07, 39.14], [-1.32, 2.3, 37.79], [-3.48, 3.83, 37.79], [0.84, 3.07, 36.43], [-1.32, 4.6, 36.43], [-3.49, 3.84, 35.01], [-1.31, 2.3, 35.1], [-1.34, 4.58, 33.76], [0.84, 3.07, 33.71], [-1.34, 2.32, 32.39], [-3.54, 3.86, 32.39], [0.84, 3.01, 30.96], [-1.32, 4.55, 31.1], [-5.64, 5.36, 42.99], [-7.8, 6.89, 43.1], [-3.49, 6.12, 41.91], [-5.64, 7.65, 41.91], [-7.8, 6.89, 40.49], [-5.64, 5.36, 40.5], [-5.64, 7.65, 39.14], [-3.48, 6.12, 39.14], [-5.64, 5.36, 37.79], [-7.8, 6.89, 37.79], [-3.48, 6.12, 36.43], [-5.64, 7.65, 36.43], [-7.8, 6.9, 35.0], [-5.64, 5.37, 35.11], [-5.64, 7.66, 33.73], [-3.48, 6.13, 33.76], [-5.64, 5.39, 32.28], [-7.8, 6.87, 32.41], [-3.38, 6.18, 31.05], [-5.57, 7.63, 31.06]], "largest_force_eV_per_A": 0.038}, "notes_on_the_results": {"warnings": ["The Fermi level has reached r²SCAN's own conduction band, whose carriers hold it back, so the barriers are less sure. The edges are read just behind the relaxed atoms.", "A negative barrier's size isn't reliable, since the edges were corrected after the charge had settled, and the k-mesh misses the band's extremum. It means that there is little or no barrier, and that the other is about the gap.", "The joined cell has rearranged, moving an atom of Cd in CdSe by 1.5 Å, and another search could end elsewhere.", "The crystals have begun to react or mix, and the values include that. These atoms have lost at least half of their shortest bonds to their own crystal, and are bonded to the other: 1 Se of CdSe (from Cd to Ir) and 1 Cd of CdSe (from Se to Ir)."]}, "run_times": ["structure search with the learned potential PET-MAD and D3 (146 atoms): 202 s on 16 vCPUs (Intel Xeon).", "r²SCAN+rVV10 potentials and edges of a bulk crystal in our DFT code (2 atoms): 6 s on 16 vCPUs (Intel Xeon).", "HSE06 band edges of a bulk crystal in our DFT code (2 atoms): 11 s on 16 vCPUs (Intel Xeon).", "r²SCAN+rVV10 relaxation of a slab in our DFT code, 5 runs (66 to 146 atoms): 45 to 480 s each on 16 vCPUs (AMD EPYC, Intel Xeon).", "r²SCAN+rVV10 single point of a slab in our DFT code, 2 runs (146 atoms): 465 to 663 s each on 60 vCPUs (AMD EPYC, Intel Xeon).", "r²SCAN+rVV10 single point of a slab in our DFT code, 3 runs (66 to 80 atoms): 36 to 103 s each on 16 vCPUs (AMD EPYC)."]}